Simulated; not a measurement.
{"reaction": "InCl3 + H2O2 → In(OOH)Cl2 + HCl", "what": "Protolysis in the gas: the OOH of H2O2 takes the place of Cl on In, and that leaves with its H.", "about": "One reaction of two uncharged molecules in the gas. The first is a precursor for atomic layer or chemical vapour deposition, a fragment of one or the product of its earlier exchanges, and the other a co-reactant, etchant, by-product or radical that it may meet. Such reactions run where doses overlap, and are only analogues of those on a surface. The reaction was listed by rule, so the same pair may react faster in another way, and its molecules may never have been made. Each is taken as a monomer, though some, such as BH3 and many of Al's, dimerise. Formulas show which atoms are joined, and no multiple bonds.", "method": {"program": "PySCF 2.15.1, in Gaussian basis sets with density fitting. Elements beyond Kr have scalar-relativistic core potentials, and lighter ones no relativity.", "search": "The learned potential OrbMol-v2 searched each molecule's shapes, conformers and spins. It sought the path from random guesses with the bonds half made, and by drawing the free molecules together, and followed each saddle down on both sides. Isomers of one complex are taken to interconvert freely.", "structures": "The lowest few forms of each molecule and the lowest path's saddles were relaxed in ωB97X-D3(BJ), in def2-TZVP with def2-SVP on C and H. So were that path's intermediates, and the reactants' complex and the deepest one where the potential binds them by over 34 kJ/mol, in one whole spin. That functional also gave the harmonic vibrations (by finite differences), the dipoles, the Mayer bond orders and the Hirshfeld charges, whose free atoms are spherical, spin-restricted Hartree–Fock ones.", "energies": "Single points on those structures in def2-TZVPD, with no counterpoise correction. ωB97M-V is the main method, and each molecule has the spin that is lowest in it. Open shells are unrestricted, and so is a singlet saddle, pair's complex or molecule with a partly filled d shell, where ωB97X-D3(BJ) finds that lower. Those states were tested for stability only in that functional, from which the others start. The d⁰ molecules of Cr, Ru and Os were tested too, unless a doubt says otherwise, but are taken as open shells only where all four functionals prefer that by 8 kJ/mol or more, since exact exchange favours it. Other singlet molecules are restricted and untested. r²SCAN has no exact exchange, and usually puts barriers too low. Spin–orbit coupling is left out, but for the levels of free O, OH and halogen atoms, which are from separate first-order PBE0 runs in our DFT code.", "CCSD(T)": "On restricted Hartree–Fock orbitals with a frozen core, in def2-TZVPP, plus MP2's change on going to def2-QZVPP. It isn't extrapolated to a complete basis. Transition metals' outer s and p shells, and the d shells of Ga to Br and In to I, are correlated in these valence bases with no counterpoise correction, which overbinds their saddles and complexes (by up to 26 kJ/mol, or 39%, in a few tests in MP2).", "thermal_terms": "Ideal gases at 1 bar, of rigid rotors with unscaled harmonic vibrations, each in one conformer. The entropy of modes under about 100 cm⁻¹ is damped by Grimme's formula. All the methods share these terms.", "rates": "Transition-state theory from the free reactants over each saddle, with Eckart's tunnelling. That is in series with their meeting, as hard spheres 5 Å across, and with the products' parting, by detailed balance with such a meeting (or for a single product, with its falling apart at kT/h). They're forward rates, in the limit of high pressure, with any complex in a steady state. An error of 10 kJ/mol changes one eightfold at 300 °C. The shared entropies' error can be tenfold too, and isn't in the spread."}, "known_errors": ["Against measurements on small molecules, ωB97M-V missed three of our five marks. Its reaction enthalpies are off by 7 kJ/mol on average (8%) in 27 cases with no transition metal, which passed, and by 20 (24%) in 14 with one, which missed. Its 16 rates of abstraction are off threefold on average, which passed. Its 12 other rates are off twentyfold, and their changes between like cases by 106%, which missed. The worst are its only two of transition metals: Ti(NMe2)4 with NH3 is ten million times too slow, for no known reason, and Fe(CO)4 with H2, which changes spin, 20,000 times too fast. Its 20 activation energies are off by 7 kJ/mol (42%), which missed. In that order CCSD(T), which lacks that Ti case, is off by 6%, 16%, elevenfold, eightfold and 21%. Four more cases have no calculated rate. Nearly all the rates are of silanes and germanes, and none is of Mo, W, Ru, Rh or Ir, nor of an exchange between centres, a silylation, an addition to an oxo or a transfer of O.", "In 47 random cases with a rate, most of them small, a separate search from other random starts gave one over ten times higher in 1 (2%), by 300,000 times, and over ten times lower in 2.", "DFT refines only the potential's lowest saddle for a stage, unless that fails. "], "molecules": {"InCl3": {"spin": "singlet", "reacting_bonds": ["In–Cl 2.28 Å, order 1.06"], "charges_e": ["In +0.67"], "dipole_D": 0.01, "symmetry_number": 6}, "H2O2": {"spin": "singlet", "reacting_bonds": ["H–O 0.97 Å, order 0.98"], "dipole_D": 1.85, "symmetry_number": 2}, "In(OOH)Cl2": {"spin": "singlet", "reacting_bonds": ["In–O 2.02 Å, order 0.78; summed over that group's 2 donor atoms, 1.03"], "charges_e": ["In +0.70"], "dipole_D": 1.37, "symmetry_number": 1}, "HCl": {"spin": "singlet", "reacting_bonds": ["H–Cl 1.28 Å, order 0.99"], "dipole_D": 1.26, "symmetry_number": 1}}, "reaction_enthalpy_at_298_K_kJ_mol": {"ωB97M-V": 79.8, "PW6B95-D3(BJ)": 82.8, "PBE0-D3(BJ)": 87.2, "r²SCAN-D4": 73.6, "CCSD(T)": 71.5, "range": "15.7 kJ/mol, 20% of their mean size", "signs": "agree"}, "of_which_zero_point_kJ_mol": -10.8, "reaction_entropy_at_298_K_J_mol_K": -1.8, "ωB97M-V_reaction_free_energy_at_1_bar_kJ_mol": {"100 °C": 80.6, "200 °C": 80.8, "300 °C": 80.9, "400 °C": 80.9}, "paths": [{"whole_spin": "singlet", "tries": 64, "path": "The lowest found. A lower one may exist.", "stages": [{"no_barrier": "On the potential the free products can fall together into the reactants' complex with no barrier. ωB97X-D3(BJ) single points at 22 places on that approach, from +0 to -173 kJ/mol over those molecules in their lowest spins, show none over 4 kJ/mol, though one between two of them wouldn't show, and that functional and basis tend to bind more than ωB97M-V does."}], "lowest_complexes_found": [{"what": "the reactants' complex", "enthalpy_over_the_free_reactants_at_298_K_kJ_mol": {"ωB97M-V": -73.9, "PW6B95-D3(BJ)": -65.8, "PBE0-D3(BJ)": -70.6, "r²SCAN-D4": -76.6, "range": "10.8 kJ/mol, 15% of their mean size", "signs": "agree"}, "entropy_at_298_K_J_mol_K": -143.4, "parting": ["In–Cl 2.33 Å, order 0.92", "H–O 0.98 Å, order 0.92"], "forming": ["In–O 2.31 Å, order 0.29; summed over that group's 2 donor atoms, 0.33", "H–Cl 2.28 Å, order 0.09"], "charge_on_the_first_reactants_atoms_e": -0.14}]}], "rates": {"no_saddle": "The methods enter only by the reaction's free energy, so their agreement says nothing of the rate's error.", "°C": [100, 200, 300, 400], "log10_rate_constant_cm3_per_molecule_and_s": {"ωB97M-V": [-20.7, -18.3, -16.7, -15.6], "PW6B95-D3(BJ)": [-21.1, -18.6, -17.0, -15.8], "PBE0-D3(BJ)": [-21.7, -19.1, -17.4, -16.1], "r²SCAN-D4": [-19.8, -17.6, -16.1, -15.1], "CCSD(T)": [-19.5, -17.4, -15.9, -14.9], "range": [2.2, 1.7, 1.5, 1.2]}, "ωB97M-V_log10_chance_per_collision": [-11.3, -8.9, -7.4, -6.3], "ωB97M-V_limited_at_300_°C_by": "the products' parting, so this is only a ceiling, and the need to line up can make the real rate far lower"}, "run_times": ["search over shapes, conformers and spins, with the learned potential OrbMol-v2, 4 runs (2 to 6 atoms): 10 to 26 s each on 4 vCPUs (AMD EPYC).", "ωB97X-D3(BJ) relaxations and vibrations, and single points in four functionals, in PySCF, 2 runs (4 to 6 atoms): 74 to 264 s each on 8 vCPUs (AMD EPYC).", "ωB97X-D3(BJ) relaxations and vibrations, and single points in four functionals, in PySCF, 2 runs (2 to 4 atoms): 8 to 23 s each on 4 vCPUs (AMD EPYC).", "search for a reaction's path, with the learned potential OrbMol-v2 (8 atoms): 147 s on 16 vCPUs (AMD EPYC).", "ωB97X-D3(BJ) single points along a path, in PySCF (8 atoms): 183 s on 8 vCPUs (AMD EPYC).", "ωB97X-D3(BJ) relaxation of a complex, its vibrations, and single points in four functionals, in PySCF (8 atoms): 365 s on 8 vCPUs (AMD EPYC).", "CCSD(T) in a triple-zeta basis, and MP2 in that and a quadruple-zeta one, in PySCF, 2 runs (4 to 6 atoms): 120 to 312 s each on 8 vCPUs (AMD EPYC, Intel Xeon).", "CCSD(T) in a triple-zeta basis, and MP2 in that and a quadruple-zeta one, in PySCF, 2 runs (2 to 4 atoms): 4 to 10 s each on 4 vCPUs (AMD EPYC)."]}